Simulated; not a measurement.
{"series": "Paramagnetic pairs with Al on a site of Zr in monoclinic ZrO₂, at the charge +2", "what_changes": "its partner (a small v is a vacancy)", "about": "These values are gathered from the members' own records, and the series may have further members that aren't given here. A pair of members is compared in the methods that have both. The methods disagree on it if two put it in opposite orders, each by more than any stated margin, and it's otherwise too close to tell if one is within that margin. Signs are counted likewise. A percentage is null where the mean size is within the margin. Agreement between methods doesn't show that they're right.", "quantities": [{"quantity": "the principal hyperfine coupling of ¹⁷O, for the shell and along the axis where it's largest in HSE06, in MHz", "methods_and_checks": ["These are calculated by DFT in VASP, in HSE06, a dielectric-dependent PBE0, r²SCAN and PBEsol, all at HSE06's static structure, with no spin–orbit coupling. Even in the hybrids, a small isotropic part can be off by tens of per cent or more for that reason, as each record's tests on radicals show. Each cell has one k-point. For the same spin density a coupling goes as 1/S. Against measured couplings, HSE06's median error in size was 7% for nuclei other than transition-metal guests' own, which passed our check, and 39% for those, which missed it: d³ and d⁵ ions were too small, and the d⁷ and d⁸ ions of Co, Ni and Cu too large."], "members": [{"member": "C_O, S = 1/2", "note": "on site 2 of O's 2 kinds (3 Zr at a mean 2.09 Å in the crystal); a small coupling of Zr is rough", "HSE06": -47.6, "DD-PBE0": -46.4, "r²SCAN": -54.1, "PBEsol": -38.4}, {"member": "v_O, S = 1/2", "note": "on site 2 of O's 2 kinds (3 Zr at a mean 2.09 Å in the crystal); a small coupling of Zr is rough", "HSE06": -302.0, "DD-PBE0": -292.0, "r²SCAN": -329.0, "PBEsol": -222.0}], "agreement": {"margin": 1.0, "all methods": {"on_each_member's_sign": {"agree": 2, "disagree": 0}, "on_each_pair's_order": {"agree": 1, "disagree": 0}}, "DD-PBE0 against HSE06": {"on_each_member's_sign": {"agree": 2, "disagree": 0}, "on_each_pair's_order": {"agree": 1, "disagree": 0}, "mean_difference": 5.6, "mean_absolute_difference_as_percent_of_the_mean_size": 3.2, "mean_absolute_difference_in_changes_between_members_as_percent_of_their_mean_size": 3.5}, "r²SCAN against HSE06": {"on_each_member's_sign": {"agree": 2, "disagree": 0}, "on_each_pair's_order": {"agree": 1, "disagree": 0}, "mean_difference": -16.8, "mean_absolute_difference_as_percent_of_the_mean_size": 9.6, "mean_absolute_difference_in_changes_between_members_as_percent_of_their_mean_size": 8.1}, "PBEsol against HSE06": {"on_each_member's_sign": {"agree": 2, "disagree": 0}, "on_each_pair's_order": {"agree": 1, "disagree": 0}, "mean_difference": 44.6, "mean_absolute_difference_as_percent_of_the_mean_size": 25.5, "mean_absolute_difference_in_changes_between_members_as_percent_of_their_mean_size": 27.8}}}, {"quantity": "the principal hyperfine coupling of ⁹¹Zr, for the shell and along the axis where it's largest in HSE06, in MHz", "methods_and_checks": ["These are calculated by DFT in VASP, in HSE06, a dielectric-dependent PBE0, r²SCAN and PBEsol, all at HSE06's static structure, with no spin–orbit coupling. Even in the hybrids, a small isotropic part can be off by tens of per cent or more for that reason, as each record's tests on radicals show. Each cell has one k-point. For the same spin density a coupling goes as 1/S. Against measured couplings, HSE06's median error in size was 7% for nuclei other than transition-metal guests' own, which passed our check, and 39% for those, which missed it: d³ and d⁵ ions were too small, and the d⁷ and d⁸ ions of Co, Ni and Cu too large."], "members": [{"member": "C_O, S = 1/2", "note": "on site 2 of O's 2 kinds (3 Zr at a mean 2.09 Å in the crystal); a small coupling of Zr is rough", "HSE06": -28.0, "DD-PBE0": -27.6, "r²SCAN": -25.6, "PBEsol": -29.1}, {"member": "v_O, S = 1/2", "note": "on site 2 of O's 2 kinds (3 Zr at a mean 2.09 Å in the crystal); a small coupling of Zr is rough", "HSE06": 15.0, "DD-PBE0": 14.3, "r²SCAN": 14.5, "PBEsol": 11.6}], "agreement": {"margin": 1.0, "all methods": {"on_each_member's_sign": {"agree": 2, "disagree": 0}, "on_each_pair's_order": {"agree": 1, "disagree": 0}}, "DD-PBE0 against HSE06": {"on_each_member's_sign": {"agree": 2, "disagree": 0}, "on_each_pair's_order": {"agree": 1, "disagree": 0}, "mean_difference": -0.15, "mean_absolute_difference_as_percent_of_the_mean_size": 2.6, "mean_absolute_difference_in_changes_between_members_as_percent_of_their_mean_size": 2.6}, "r²SCAN against HSE06": {"on_each_member's_sign": {"agree": 2, "disagree": 0}, "on_each_pair's_order": {"agree": 1, "disagree": 0}, "mean_difference": 0.95, "mean_absolute_difference_as_percent_of_the_mean_size": 6.7, "mean_absolute_difference_in_changes_between_members_as_percent_of_their_mean_size": 6.7}, "PBEsol against HSE06": {"on_each_member's_sign": {"agree": 2, "disagree": 0}, "on_each_pair's_order": {"agree": 1, "disagree": 0}, "mean_difference": -2.25, "mean_absolute_difference_as_percent_of_the_mean_size": 10.5, "mean_absolute_difference_in_changes_between_members_as_percent_of_their_mean_size": 5.3}}}]}